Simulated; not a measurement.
{"series": "Covers on the 0.80 nm (100) film of CuAl2 (θ phase) with both faces ending in Al that, as cut, lies 1.09 Å above the next layer, of Al", "what_changes": "the element on its upper face, at 3.5 atoms per nm²", "about": "These values are gathered from the members' own records, and the series may have further members that aren't given here. A pair of members is compared in the methods that have both. The methods disagree on it if two put it in opposite orders, each by more than any stated margin, and it's otherwise too close to tell if one is within that margin. Signs are counted likewise. A percentage is null where the mean size is within the margin. Agreement between methods doesn't show that they're right.", "quantities": [{"quantity": "the change in the ballistic conductance along [001], in % of the bare film's", "methods_and_checks": ["Plane-wave DFT in VASP, for perfect, free-standing cuts through the crystal, relaxed in r²SCAN, and scaled to each other method's lattice. The cover has one atom in each repeat of the bare film, or 3.5 per nm². It's perfectly ordered, so it changes the bands but scatters nothing. Its atoms lie 4.8 Å apart, in rows that are 6.0 Å apart and run at 0° to [001] and 90° to [010]. Sizes are nominal. The ballistic conductance counts the open channels at 300 K, and isn't a resistivity. It hasn't been checked against measurements."], "members": [{"member": "Cl", "r²SCAN": -7.0, "PBEsol": -5.0, "RPBE": -5.0}, {"member": "F", "r²SCAN": -7.0, "PBEsol": -6.0, "RPBE": -5.0}, {"member": "H", "r²SCAN": -11.0, "PBEsol": -11.0, "RPBE": -10.0}, {"member": "N", "note": "An atom moved by 0.9 Å from the bare film, so this has partly rebuilt itself, and may no longer have the named faces or the crystal's packing.", "r²SCAN": -34.0, "PBEsol": -36.0, "RPBE": -38.0}, {"member": "O", "note": "An atom moved by 1.1 Å from the bare film, so this has partly rebuilt itself, and may no longer have the named faces or the crystal's packing.", "r²SCAN": -40.0, "PBEsol": -40.0, "RPBE": -40.0}], "agreement": {"margin": 3.0, "all methods": {"on_each_member's_sign": {"agree": 5, "disagree": 0}, "on_each_pair's_order": {"agree": 8, "disagree": 0, "too_close_to_tell": 2}}, "PBEsol against r²SCAN": {"on_each_member's_sign": {"agree": 5, "disagree": 0}, "on_each_pair's_order": {"agree": 9, "disagree": 0, "too_close_to_tell": 1}, "mean_difference": 0.2, "mean_absolute_difference_as_percent_of_the_mean_size": 5.1, "mean_absolute_difference_in_changes_between_members_as_percent_of_their_mean_size": 9.7}, "RPBE against r²SCAN": {"on_each_member's_sign": {"agree": 5, "disagree": 0}, "on_each_pair's_order": {"agree": 8, "disagree": 0, "too_close_to_tell": 2}, "mean_difference": 0.2, "mean_absolute_difference_as_percent_of_the_mean_size": 9.1, "mean_absolute_difference_in_changes_between_members_as_percent_of_their_mean_size": 15.1}}}, {"quantity": "the change in the ballistic conductance along [010], in % of the bare film's", "methods_and_checks": ["Plane-wave DFT in VASP, for perfect, free-standing cuts through the crystal, relaxed in r²SCAN, and scaled to each other method's lattice. The cover has one atom in each repeat of the bare film, or 3.5 per nm². It's perfectly ordered, so it changes the bands but scatters nothing. Its atoms lie 4.8 Å apart, in rows that are 6.0 Å apart and run at 0° to [001] and 90° to [010]. Sizes are nominal. The ballistic conductance counts the open channels at 300 K, and isn't a resistivity. It hasn't been checked against measurements."], "members": [{"member": "Cl", "r²SCAN": 6.0, "PBEsol": 6.0, "RPBE": 6.0}, {"member": "F", "r²SCAN": 5.0, "PBEsol": 6.0, "RPBE": 6.0}, {"member": "H", "r²SCAN": -3.0, "PBEsol": -3.0, "RPBE": -4.0}, {"member": "N", "note": "An atom moved by 0.9 Å from the bare film, so this has partly rebuilt itself, and may no longer have the named faces or the crystal's packing.", "r²SCAN": -27.0, "PBEsol": -30.0, "RPBE": -30.0}, {"member": "O", "note": "An atom moved by 1.1 Å from the bare film, so this has partly rebuilt itself, and may no longer have the named faces or the crystal's packing.", "r²SCAN": -27.0, "PBEsol": -29.0, "RPBE": -28.0}], "agreement": {"margin": 3.0, "all methods": {"on_each_member's_sign": {"agree": 4, "disagree": 0, "too_close_to_tell": 1}, "on_each_pair's_order": {"agree": 8, "disagree": 0, "too_close_to_tell": 2}}, "PBEsol against r²SCAN": {"on_each_member's_sign": {"agree": 4, "disagree": 0, "too_close_to_tell": 1}, "on_each_pair's_order": {"agree": 8, "disagree": 0, "too_close_to_tell": 2}, "mean_difference": -0.8, "mean_absolute_difference_as_percent_of_the_mean_size": 8.8, "mean_absolute_difference_in_changes_between_members_as_percent_of_their_mean_size": 10.2}, "RPBE against r²SCAN": {"on_each_member's_sign": {"agree": 4, "disagree": 0, "too_close_to_tell": 1}, "on_each_pair's_order": {"agree": 8, "disagree": 0, "too_close_to_tell": 2}, "mean_difference": -0.8, "mean_absolute_difference_as_percent_of_the_mean_size": 8.8, "mean_absolute_difference_in_changes_between_members_as_percent_of_their_mean_size": 9.2}}}]}